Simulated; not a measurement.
{"material": "P-3m1 Co₂AlSi₂(01-11) on I4mm Pb₂ZrTiO₆(110) [perovskite (100)]", "family": "metals on semiconductors and insulators", "design": {"substrate": "Pb2ZrTiO6", "film": "Co2AlSi2", "fit": 1}, "method": "One abrupt interface between two stoichiometric slabs in vacuum, at 0 K, with the film strained to the substrate. Indices are on the axes of each space group's standard setting. Each crystal was relaxed beforehand in r²SCAN+rVV10 in VASP. The learned potential PET-MAD ranked its faces and endings, and with D3 chose the arrangement, and but for magnetic metals and some other magnets set the film's thinning and inner displacements and each slab's far face, which DFT holds as they are. r²SCAN+rVV10 in our DFT code (PAW, 480 eV, dipole correction) relaxed up to 6 Å on each side of the interface, and the same atoms of each slab alone, for up to three pairs of endings. The values are those of the pair with the highest work of separation less the cost of its two cuts, which is the potential's less what the bare slabs gain in DFT. Band edges are those of the unstrained bulk crystals in HSE06, plus any spin–orbit shift, lined up by the atoms' potentials in each slab's middle, and followed to the interface along any field there. The spin–orbit shifts of Pb₂ZrTiO₆ are HSE06's own, on that build. They're how far the whole zone's edges move, against the mean potential, when the coupling is turned on.", "check_against_measurements": {"summary": "The barriers were compared with published measurements on 249 pairs, whatever face was measured and with a pair's two barriers related by its measured gap, and were 0.45 eV off for electrons and 0.53 for holes (root mean square), with the largest misses on wide gaps. Their differences between two substrates under one metal beat predicting none, though for electrons only narrowly without the gaps of over 5 eV, but those between two metals on one substrate didn't: they were 0.44 eV off against 0.38, though 70% of those measured at 0.2 eV or more had the right sign. The works were compared with those of 62 pairs, mostly from liquid drops on ceramics or glass and then raised by 28% (the median by which the solid metals' calculated surface energies exceed their liquids' measured surface tensions), and were 0.76 J/m² too high on average, most of all on nitrides, SiC and diamond, and their differences were worse than predicting none (1.04 against 0.54 J/m²). The dipole is unchecked. Where two metals' barriers were calculated to differ by 0.65 eV or more, the measured difference was typically a third of that, so a ranking of metals is the calculation's, and may not hold in real contacts. The 25 electron barriers that were calculated at 0.6 eV or less, with 1.5 eV or more for holes, were 0.5 eV too low on average. About a fifth of the library was added after this comparison: most of its magnets, ordered alloys and semimetals, every crystal of over 24 atoms, and those with Pr, Nd or a noble gas. Eleven electron barriers with those metals, seven of them Cr's, were then 0.77 eV off, or 0.43 without Cr on BN, which was 2.2 eV too low. Three more were stopped unfinished.", "properties": {"electron barrier": {"bar": "missed, with an error in a change of substrate of 0.63 eV, against a bar of 0.40 and 1.31 for predicting no change", "least_change_taken_as_resolved": "0.65 eV"}, "hole barrier": {"bar": "missed, with an error in a change of substrate of 0.80 eV, against a bar of 0.40 and 1.71 for predicting no change", "least_change_taken_as_resolved": "0.8 eV"}}, "failed": {"a barrier's change between two metals on one substrate": "an error of 0.44 eV, against a bar of 0.40 and 0.38 for predicting no change", "work of separation": "an error in a change of 1.04 J/m², against a bar of 0.45 and 0.54 for predicting no change"}}, "known_limit": "Against measurements of liquid metals on crystals with a gap, this method's works of separation did worse than predicting no change. They are those of ideal, clean faces, and can be many times the measured ones, above all on diamond, SiC and nitrides. Our DFT code often warns that a k-mesh, which is shifted off Γ, lacks the crystal's symmetry. For 107 bulk crystals with that warning, the HSE06 gaps were within 0.1 eV of VASP's. Its effect on the slabs is untested.", "warnings": ["Pb₂ZrTiO₆ is a small ordered cell, which stands for a crystal whose mixed atoms are usually disordered. Its gap and band edges may differ from a random one's by a few tenths of an eV.", "Nothing tests how far the two crystals would react in time, or whether this interface could be grown. Other faces, endings or oxygen contents can give very different values."], "caution": "Some of these results are doubtful; see the notes after them.", "substrate": {"formula": "Pb2ZrTiO6", "space_group": "I4mm", "lattice_lengths_A": [5.683, 5.683, 8.287], "face": "(110)", "cells_in_the_ending": 1, "outer_planes_before_relaxing": "ZrTiO₄, Pb₂O₂ at 2.0 Å", "on_the_relaxed_bare_face": "each element's outermost atom lies at a depth of 0.0 Å for O, 0.3 Å for Zr, 0.3 Å for Ti and 1.6 Å for Pb", "hse06_gap_eV": 3.11, "r2scan_rvv10_gap_without_spin_orbit_coupling_eV": 2.58, "spin_orbit_coupling_included": true, "bare_ionisation_energy_eV": 6.2, "bare_electron_affinity_eV": 3.09}, "film": {"formula": "Co2AlSi2", "space_group": "P-3m1", "lattice_lengths_A": [3.884, 3.884, 4.58], "face": "(01-11)", "cells_in_the_ending": 1, "outer_planes_before_relaxing": "Si, Co at 0.4 Å, Al at 0.9 Å, Co at 1.3 Å", "on_the_relaxed_bare_face": "each element's outermost atom lies at a depth of 0.0 Å for Si, 0.2 Å for Co and 0.2 Å for Al", "note": "The lattice lengths are the unstrained crystal's, and the bare levels the strained film's.", "bare_work_function_eV": 4.72}, "fit": "3 cells of Co₂AlSi₂(01-11) on 2 of Pb₂ZrTiO₆(110), with [1-101] along [1-10], in 66.6 Å² and 175 atoms; the film is strained by +2.3% and −1.7% in the plane and −0.3% along its normal", "values": {"electron_barrier_eV": 0.19, "hole_barrier_eV": 2.93, "work_of_separation_J_per_m2": 1.51, "shortest_distance_across_A": 1.73, "interface_dipole_eV": 1.44}, "standard_errors": {}, "definitions": {"electron_barrier_eV": "The substrate's conduction edge less the Fermi level.", "hole_barrier_eV": "The Fermi level less the substrate's valence edge.", "work_of_separation_J_per_m2": "The energy to part the interface into two relaxed slabs, with the film still strained.", "shortest_distance_across_A": "The shortest distance between an atom of the substrate and one of the film.", "interface_dipole_eV": "How far joining raises the film's levels against the substrate's, from where a common vacuum level puts them."}, "search": ["the learned potential PET-MAD, with D3's dispersion, relaxed 32 placings of 2 pairs of endings, and has a work of separation of 1.61 J/m² for this one", "Pb₂ZrTiO₆ ends, before relaxing and in one cell of its face, in ZrTiO₄, Pb₂O₂ at 2.0 Å", "Co₂AlSi₂ ends, before relaxing and in one cell of its face, in Si, Co at 0.4 Å, Al at 0.9 Å, Co at 1.3 Å", "Pb₂ZrTiO₆'s indices are on its ordered cell's axes, and its (110) is the (100) face of its parent perovskite"], "other_endings": ["in the same DFT with Pb₂ZrTiO₆ ending in Pb₂O₂, ZrTiO₄ at 2.1 Å, which ranks 0.42 J/m² behind: electron barrier 0.65 eV, hole barrier 2.47 eV, dipole +1.58 eV and work of separation 1.13 J/m², with a bare ionisation energy of 5.60 eV for Pb₂ZrTiO₆ and Si–O nearest across (its joined cell's furthest atom, of Al, moved 0.85 Å)"], "bonding": "shortest distance across 1.73 Å (Si–O, the film's atom first); contacts within 1.17 times their covalent radii and 0.7 Å of both atoms' shortest: Si–O 4.5 per nm² at 1.73–1.79 Å, Al–O 3.0 per nm² at 1.87–1.93 Å, Co–O 1.5 per nm² at 2.19 Å, Co–Ti 3.0 per nm² at 2.38–2.55 Å, Al–Zr 1.5 per nm² at 2.91 Å, Co–Zr 3.0 per nm² at 2.94–3.20 Å", "structure": {"cell_A": [[5.595, 5.769, 0.0], [-5.949, 5.769, 0.0], [0.0, 0.0, 46.08]], "symbols": "O Pb Pb O Zr Ti O O O O O Pb Pb O Zr Ti O O O O O Pb Pb O Zr Ti O O O O O Pb Pb O Zr Ti O O O O O Pb Pb O Zr Ti O O O O O Pb Pb O Zr Ti O O O O O Pb Pb O Zr Ti O O O O O Pb Pb O Zr Ti O O O O O Pb Pb O Zr Ti O O O O O Pb Pb O Zr Ti O O O O Si Co Al Co Si Si Co Al Co Si Si Co Al Co Si Si Co Al Co Si Si Co Al Co Si Si Co Al Co Si Si Co Al Co Si Si Co Al Co Si Si Co Al Co Si Si Co Al Co Si Si Co Al Co Si Si Co Al Co Si Si Co Al Co Si Si Co Al Co Si Si Co Al Co Si", "substrate_atoms": 100, "positions_from_the_learned_potential_A": [[-1.15, 7.33, 7.02], [-1.86, 9.64, 7.12], [1.29, 1.43, 7.04], [1.72, 3.7, 7.15], [-1.45, 6.9, 9.01], [1.47, 4.09, 8.97], [-2.52, 8.63, 9.07], [-0.03, 5.16, 8.91], [2.82, 5.53, 8.93], [0.63, 2.26, 9.11], [1.74, 3.92, 10.98], [-4.52, 7.1, 11.13], [-1.76, 9.87, 11.07], [-1.23, 6.88, 11.1], [1.51, 4.14, 13.06], [-1.45, 7.01, 13.06], [0.11, 5.5, 13.06], [-2.77, 8.28, 13.06], [0.28, 2.45, 13.06], [3.16, 5.42, 13.06], [-1.26, 6.82, 15.01], [-1.7, 10.05, 15.07], [-4.5, 7.16, 15.07], [1.72, 3.93, 15.13], [-1.47, 7.02, 17.08], [1.52, 4.12, 17.08], [-2.87, 8.38, 17.08], [0.2, 5.4, 17.08], [3.07, 5.33, 17.08], [0.36, 2.53, 17.08], [1.72, 3.93, 19.03], [-4.5, 7.16, 19.09], [-1.7, 10.05, 19.09], [-1.26, 6.82, 19.14], [1.52, 4.09, 21.07], [-1.51, 7.04, 21.07], [0.14, 5.51, 21.25], [-2.78, 8.32, 20.96], [0.23, 2.48, 21.16], [3.16, 5.45, 21.12], [-1.37, 7.24, 23.03], [-1.65, 9.84, 23.14], [-4.62, 6.78, 23.09], [1.89, 3.85, 23.1], [-1.51, 7.01, 25.06], [1.36, 4.34, 24.83], [-2.5, 8.78, 25.2], [-0.02, 5.42, 24.47], [2.69, 5.64, 25.2], [0.35, 2.75, 25.4], [-0.97, 1.56, 7.02], [-1.68, 3.87, 7.12], [1.12, 7.2, 7.04], [1.54, 9.47, 7.15], [4.32, 6.9, 9.01], [1.29, 9.86, 8.97], [-2.34, 2.86, 9.07], [-0.2, 10.93, 8.91], [-2.95, 5.53, 8.93], [0.45, 8.03, 9.11], [-4.03, 3.92, 10.98], [1.26, 7.1, 11.13], [-1.59, 4.1, 11.07], [-1.05, 1.11, 11.1], [1.33, 9.91, 13.06], [4.32, 7.01, 13.06], [-0.07, 11.27, 13.06], [3.0, 8.28, 13.06], [0.1, 8.22, 13.06], [-2.62, 5.42, 13.06], [4.51, 6.82, 15.01], [-1.53, 4.28, 15.07], [1.27, 7.16, 15.07], [1.54, 9.7, 15.13], [4.31, 7.02, 17.08], [1.34, 9.89, 17.08], [2.9, 8.38, 17.08], [0.03, 11.17, 17.08], [-2.7, 5.33, 17.08], [0.18, 8.3, 17.08], [1.54, 9.7, 19.03], [1.27, 7.16, 19.09], [-1.53, 4.28, 19.09], [4.51, 6.82, 19.14], [1.35, 9.87, 21.11], [4.32, 6.96, 21.08], [-5.59, 5.57, 21.14], [3.01, 8.27, 21.15], [0.08, 8.25, 21.02], [-2.62, 5.44, 21.14], [-0.96, 1.03, 23.24], [-1.46, 4.02, 22.98], [1.24, 7.03, 22.95], [1.38, 9.81, 23.2], [4.32, 6.86, 25.36], [-3.87, 3.76, 25.2], [-2.51, 2.63, 24.79], [-5.53, 5.44, 25.35], [-2.66, 5.34, 25.21], [0.38, 7.96, 25.27], [2.16, 7.28, 39.06], [1.01, 5.34, 38.79], [-0.45, 7.25, 38.67], [-1.58, 5.33, 37.98], [2.86, 5.33, 37.57], [0.32, 5.36, 36.62], [-1.1, 7.28, 36.2], [-2.31, 5.33, 35.75], [2.17, 5.32, 35.28], [0.74, 7.23, 34.91], [-1.77, 7.27, 33.91], [2.63, 7.26, 33.51], [1.41, 5.32, 33.06], [0.07, 7.23, 32.6], [-1.24, 5.3, 32.2], [1.96, 7.24, 31.24], [0.67, 5.34, 30.81], [-0.65, 7.25, 30.31], [-1.9, 5.32, 29.89], [2.46, 5.24, 29.47], [-0.01, 5.34, 28.44], [-1.43, 7.22, 28.03], [-2.58, 9.14, 27.01], [1.88, 5.35, 27.11], [0.58, 7.44, 26.96], [2.27, 3.43, 39.06], [1.13, 1.49, 38.79], [-0.34, 3.41, 38.67], [-1.46, 1.48, 37.98], [-2.97, 7.25, 37.57], [0.44, 1.51, 36.62], [-0.98, 3.43, 36.2], [3.41, 7.26, 35.75], [-3.66, 7.24, 35.28], [0.86, 3.39, 34.91], [-1.66, 3.42, 33.91], [2.75, 3.42, 33.51], [-4.42, 7.25, 33.06], [0.19, 3.38, 32.6], [-1.12, 1.45, 32.2], [2.08, 3.42, 31.23], [0.77, 1.47, 30.83], [-0.52, 3.4, 30.35], [3.81, 7.22, 30.01], [-3.22, 7.2, 29.7], [-0.01, 1.46, 28.57], [-1.31, 3.41, 28.17], [-2.46, 5.29, 27.15], [-3.95, 7.21, 27.66], [0.67, 3.25, 27.08], [-3.56, 5.36, 39.06], [0.89, 9.19, 38.79], [-0.57, 11.1, 38.67], [-1.7, 9.17, 37.98], [-2.85, 3.4, 37.57], [0.21, 9.2, 36.62], [4.74, 5.35, 36.2], [-2.42, 9.18, 35.75], [2.05, 9.16, 35.28], [-4.97, 5.31, 34.91], [4.06, 5.35, 33.91], [-3.08, 5.34, 33.51], [1.29, 9.17, 33.06], [-0.05, 11.08, 32.6], [-1.35, 9.14, 32.2], [-3.74, 5.34, 31.25], [0.54, 9.19, 30.81], [5.11, 5.3, 30.38], [-2.06, 9.14, 29.9], [-3.09, 3.38, 29.73], [-0.33, 9.23, 28.48], [4.3, 5.35, 28.13], [2.89, 7.33, 27.88], [1.67, 9.34, 27.61], [-5.23, 5.39, 27.05]], "relaxed_positions_A": [[-1.15, 7.33, 7.02], [-1.86, 9.64, 7.12], [1.29, 1.43, 7.04], [1.72, 3.7, 7.15], [-1.45, 6.9, 9.01], [1.47, 4.09, 8.97], [-2.52, 8.63, 9.07], [-0.03, 5.16, 8.91], [2.82, 5.53, 8.93], [0.63, 2.26, 9.11], [1.74, 3.92, 10.98], [-4.52, 7.1, 11.13], [-1.76, 9.87, 11.07], [-1.23, 6.88, 11.1], [1.51, 4.14, 13.06], [-1.45, 7.01, 13.06], [0.11, 5.5, 13.06], [-2.77, 8.28, 13.06], [0.28, 2.45, 13.06], [3.16, 5.42, 13.06], [-1.26, 6.82, 15.01], [-1.7, 10.05, 15.07], [-4.5, 7.16, 15.07], [1.72, 3.93, 15.13], [-1.47, 7.02, 17.08], [1.52, 4.12, 17.08], [-2.87, 8.38, 17.08], [0.2, 5.4, 17.08], [3.07, 5.33, 17.08], [0.36, 2.53, 17.08], [1.72, 3.93, 19.03], [-4.5, 7.16, 19.09], [-1.7, 10.05, 19.09], [-1.26, 6.82, 19.14], [1.5, 4.1, 21.07], [-1.5, 7.04, 21.08], [0.16, 5.55, 21.21], [-2.79, 8.31, 20.94], [0.21, 2.5, 21.08], [3.19, 5.43, 21.1], [-1.36, 7.27, 23.03], [-1.67, 9.83, 23.11], [-4.6, 6.71, 23.14], [1.88, 3.85, 23.08], [-1.52, 7.04, 25.08], [1.38, 4.33, 24.82], [-2.55, 8.78, 25.21], [-0.01, 5.42, 24.45], [2.7, 5.66, 25.12], [0.34, 2.78, 25.41], [-0.97, 1.56, 7.02], [-1.68, 3.87, 7.12], [1.12, 7.2, 7.04], [1.54, 9.47, 7.15], [4.32, 6.9, 9.01], [1.29, 9.86, 8.97], [-2.34, 2.86, 9.07], [-0.2, 10.93, 8.91], [-2.95, 5.53, 8.93], [0.45, 8.03, 9.11], [-4.03, 3.92, 10.98], [1.26, 7.1, 11.13], [-1.59, 4.1, 11.07], [-1.05, 1.11, 11.1], [1.33, 9.91, 13.06], [4.32, 7.01, 13.06], [-0.07, 11.27, 13.06], [3.0, 8.28, 13.06], [0.1, 8.22, 13.06], [-2.62, 5.42, 13.06], [4.51, 6.82, 15.01], [-1.53, 4.28, 15.07], [1.27, 7.16, 15.07], [1.54, 9.7, 15.13], [4.31, 7.02, 17.08], [1.34, 9.89, 17.08], [2.9, 8.38, 17.08], [0.03, 11.17, 17.08], [-2.7, 5.33, 17.08], [0.18, 8.3, 17.08], [1.54, 9.7, 19.03], [1.27, 7.16, 19.09], [-1.53, 4.28, 19.09], [4.51, 6.82, 19.14], [1.35, 9.87, 21.12], [4.33, 6.97, 21.12], [-5.57, 5.59, 21.13], [3.0, 8.26, 21.15], [0.07, 8.28, 20.99], [-2.61, 5.45, 21.1], [-0.95, 1.06, 23.2], [-1.5, 4.01, 23.06], [1.24, 7.03, 23.0], [1.38, 9.85, 23.2], [4.29, 6.88, 25.35], [-3.91, 3.77, 25.25], [-2.54, 2.63, 24.75], [-5.53, 5.44, 25.34], [-2.64, 5.33, 25.2], [0.38, 7.96, 25.29], [2.14, 7.26, 39.1], [0.99, 5.32, 38.83], [-0.48, 7.23, 38.71], [-1.6, 5.3, 38.01], [2.84, 5.3, 37.6], [0.3, 5.33, 36.66], [-1.12, 7.25, 36.23], [-2.33, 5.31, 35.78], [2.15, 5.29, 35.31], [0.72, 7.21, 34.94], [-1.8, 7.25, 33.95], [2.61, 7.24, 33.55], [1.39, 5.3, 33.09], [0.05, 7.21, 32.64], [-1.26, 5.27, 32.24], [1.96, 7.2, 31.28], [0.66, 5.32, 30.83], [-0.65, 7.22, 30.32], [-1.94, 5.29, 29.84], [2.45, 5.24, 29.48], [-0.01, 5.31, 28.43], [-1.42, 7.2, 28.01], [-2.61, 9.14, 27.04], [1.85, 5.35, 27.11], [0.59, 7.42, 26.99], [2.25, 3.41, 39.1], [1.11, 1.47, 38.83], [-0.36, 3.38, 38.71], [-1.48, 1.46, 38.01], [-2.99, 7.23, 37.6], [0.42, 1.49, 36.66], [-1.0, 3.41, 36.23], [3.39, 7.23, 35.78], [-3.69, 7.22, 35.31], [0.84, 3.37, 34.94], [-1.68, 3.4, 33.95], [2.73, 3.39, 33.55], [-4.44, 7.22, 33.09], [0.17, 3.36, 32.64], [-1.14, 1.43, 32.24], [2.08, 3.41, 31.27], [0.78, 1.45, 30.86], [-0.54, 3.39, 30.38], [3.82, 7.2, 30.02], [-3.22, 7.2, 29.74], [-0.0, 1.44, 28.58], [-1.3, 3.38, 28.19], [-2.42, 5.25, 27.12], [-3.93, 7.16, 27.69], [0.68, 3.22, 27.08], [-3.58, 5.33, 39.1], [0.87, 9.16, 38.83], [-0.59, 11.08, 38.71], [-1.72, 9.15, 38.01], [-2.88, 3.38, 37.6], [0.18, 9.18, 36.66], [4.71, 5.33, 36.23], [-2.45, 9.16, 35.78], [2.03, 9.14, 35.31], [-4.99, 5.29, 34.94], [4.04, 5.32, 33.95], [-3.1, 5.32, 33.55], [1.27, 9.15, 33.09], [-0.07, 11.05, 32.64], [-1.37, 9.12, 32.24], [-3.74, 5.32, 31.28], [0.54, 9.18, 30.82], [5.1, 5.28, 30.4], [-2.07, 9.12, 29.92], [-3.09, 3.32, 29.76], [-0.33, 9.21, 28.49], [4.3, 5.33, 28.15], [2.91, 7.32, 27.87], [1.67, 9.37, 27.62], [-5.26, 5.39, 27.05]], "largest_force_eV_per_A": 0.027}, "notes_on_the_results": {"warnings": ["The comparison with measurements had no search of the whole zone, and took every spin–orbit shift from r²SCAN, so it doesn't test how the edges of Pb₂ZrTiO₆ are found here."]}, "run_times": ["structure search with the learned potential PET-MAD and D3 (175 atoms): 382 s on 16 vCPUs (Intel Xeon).", "r²SCAN+rVV10 potentials and edges of a bulk crystal in our DFT code (10 atoms): 7 s on 16 vCPUs (AMD EPYC).", "HSE06 band edges of a bulk crystal in our DFT code (10 atoms): 39 s on 16 vCPUs (Intel Xeon).", "r²SCAN+rVV10 relaxation of a slab in our DFT code, 5 runs (75 to 175 atoms): 45 to 471 s each on 16 vCPUs (AMD EPYC, Intel Xeon).", "r²SCAN+rVV10 single point of a slab in our DFT code, 5 runs (75 to 175 atoms): 81 to 518 s each on 16 vCPUs (AMD EPYC, Intel Xeon).", "HSE06 band edges of Pb₂ZrTiO₆, at listed points and over the zone, in our DFT code (10 atoms): 21 s on 16 vCPUs (AMD EPYC).", "HSE06 band edges of Pb₂ZrTiO₆ over the zone, without and with spin–orbit coupling, each started from r²SCAN, in our DFT code (10 atoms): 351 s on 16 vCPUs (Intel Xeon)."]}